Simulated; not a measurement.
{"formula": "Cu3Bi", "space_group": "Pm-3m", "property": "Bader charges", "method": {"name": "r²SCAN, with Bader's analysis of the density", "program": "our DFT code", "known_error": "In our tests on over 100 crystals, our DFT code's and VASP's mean charges of an element differed by 0.01 e in the median, and by about 0.3 e at most, in perchlorates, where our DFT code's match a calculation with all the electrons."}, "notes": ["A Bader charge is not an oxidation state: in a salt it's usually smaller, and in an alloy it also counts how the atoms share the space.", "Our own script averages the atoms' charges, and gives any maximum of the density on a bond between two like atoms of a non-metal or metalloid to those atoms.", "Electrons between the atoms, as in an electride, count as an atom's unless the density has a maximum there.", "The values leave out spin–orbit coupling."], "caution": "The crystal's structure or ground state is in some doubt; see the notes after the results.", "structure": {"cell": {"a": 3.968}, "sites": [["Cu", "3c", 0, 0.5, 0.5], ["Bi", "1a", 0, 0, 0]], "relaxed_in": "r²SCAN", "starting_structure": "a guess, made by putting other elements into a known structure and scaling its cell"}, "values": {"mean_charges_e": {"Cu": 0.01, "Bi": -0.03}, "mean_basin_volumes_Å3": {"Cu": 13.6, "Bi": 21.8}}, "ground_state": {"method": "r²SCAN", "program": "our DFT code", "energy_above_hull_meV_per_atom": 296, "magnetic_order": "none"}, "notes_on_the_results": {"notes": ["The remaining notes are on the crystal's structure and ground state.", "Another structure of this formula, one built by analogy with a form of Cu₃P, in space group P-3m1, lies 182 meV per atom below the crystal."]}, "run_times": {"this_property": ["Our DFT code, r²SCAN single point with Bader charges (4 atoms, 3,456 k-points): 10 s on 4 vCPUs (AMD EPYC)."]}}